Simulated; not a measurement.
{"material": "P2₁3 RuSi(100) on Aea2 Si₂CN₄(100)", "family": "junctions of semiconductors and insulators", "design": {"substrate": "Si2CN4", "film": "RuSi", "fit": 1}, "method": "One abrupt interface between two stoichiometric slabs in vacuum, at 0 K, with the film strained to the substrate. Indices are on the axes of each space group's standard setting. Each crystal was relaxed beforehand in r²SCAN+rVV10 in VASP. The learned potential PET-MAD ranked its faces and endings, and with D3 chose the arrangement, and but for magnetic metals and some other magnets set the film's thinning and inner displacements and each slab's far face, which DFT holds as they are. r²SCAN+rVV10 in our DFT code (PAW, 480 eV, dipole correction) relaxed up to 6 Å on each side of the interface, and the same atoms of each slab alone, for up to three pairs of endings. The values are those of the pair with the highest work of separation less the cost of its two cuts, which is the potential's less what the bare slabs gain in DFT. Band edges are those of the unstrained bulk crystals in HSE06, plus any spin–orbit shift from r²SCAN in VASP, lined up by the atoms' potentials in each slab's middle, and followed to the interface along any field there.", "check_against_measurements": {"summary": "The valence offsets were compared with published measurements on 103 pairs, whatever face was measured, and the conduction offsets on 40, many of them derived from measured gaps. They were 0.91 and 0.93 eV off (root mean square). Half of the valence offsets were within 0.38 eV, but 19 missed by over 1 eV, and the worst by 3.9 eV. Sorted afterwards, those with a face that is said to be made neutral by a partly filled plane, or with a warning of a field, did no better than predicting no change, and those with a gap of over 6 eV were about 1.2 eV off. The work and the dipole are unchecked. About a fifth of the library was added after this comparison: most of its magnets, ordered alloys and semimetals, every crystal of over 24 atoms, and those with Pr, Nd or a noble gas.", "properties": {"valence offset": {"bar": "missed, with a mean error in a change of 0.92 eV, against a bar of 0.35 and 1.76 for predicting no change", "least_change_taken_as_resolved": "0.95 eV"}, "conduction offset": {"bar": "missed, with a mean error in a change of 0.70 eV, against a bar of 0.35 and 1.42 for predicting no change", "least_change_taken_as_resolved": "0.95 eV"}}}, "known_limit": "Our DFT code often warns that a k-mesh, which is shifted off Γ, lacks the crystal's symmetry. For 107 bulk crystals with that warning, the HSE06 gaps were within 0.1 eV of VASP's. Its effect on the slabs is untested.", "warnings": ["Nothing tests how far the two crystals would react in time, or whether this interface could be grown. Other faces, endings or oxygen contents can give very different values."], "caution": "Some of these results are doubtful; see the notes after them.", "substrate": {"formula": "Si2CN4", "space_group": "Aea2", "lattice_lengths_A": [5.447, 13.937, 4.835], "face": "(100)", "cells_in_the_ending": 1, "outer_planes_before_relaxing": "SiN, CN₂ at 0.7 Å, SiN at 1.3 Å, SiN at 2.8 Å", "on_the_relaxed_bare_face": "each element's outermost atom lies at a depth of 0.0 Å for N, 0.4 Å for C and 0.5 Å for Si", "hse06_gap_eV": 5.77, "r2scan_rvv10_gap_without_spin_orbit_coupling_eV": 4.9, "spin_orbit_coupling_included": false, "bare_ionisation_energy_eV": 7.69, "bare_electron_affinity_eV": 1.92}, "film": {"formula": "RuSi", "space_group": "P2_13", "lattice_lengths_A": [4.701, 4.701, 4.701], "face": "(100)", "cells_in_the_ending": 1, "outer_planes_before_relaxing": "RuSi, RuSi at 1.1 Å, RuSi at 2.4 Å", "on_the_relaxed_bare_face": "each element's outermost atom lies at a depth of 0.0 Å for Ru and 0.0 Å for Si", "note": "The lattice lengths are the unstrained crystal's, and the bare levels the strained film's.", "hse06_gap_eV": 0.7, "r2scan_rvv10_gap_without_spin_orbit_coupling_eV": 0.3, "spin_orbit_coupling_included": true, "bare_ionisation_energy_eV": 4.93, "bare_electron_affinity_eV": 4.23}, "fit": "3 cells of RuSi(100) on 2 of Si₂CN₄(100), with [010] along [001], in 67.4 Å² and 218 atoms; the film is strained by +2.9% and −1.2% in the plane and −0.8% along its normal", "values": {"valence_offset_eV": 2.28, "conduction_offset_eV": -2.79, "work_of_separation_J_per_m2": 1.62, "shortest_distance_across_A": 1.83, "interface_dipole_eV": -0.48, "alignment": "straddling (type I), with the lower conduction edge in RuSi and the higher valence edge in RuSi"}, "standard_errors": {}, "definitions": {"valence_offset_eV": "The film's valence edge less the substrate's.", "conduction_offset_eV": "The film's conduction edge less the substrate's.", "work_of_separation_J_per_m2": "The energy to part the interface into two relaxed slabs, with the film still strained.", "shortest_distance_across_A": "The shortest distance between an atom of the substrate and one of the film.", "interface_dipole_eV": "How far joining raises the film's levels against the substrate's, from where a common vacuum level puts them."}, "search": ["the learned potential PET-MAD, with D3's dispersion, relaxed 32 placings, and has a work of separation of 1.88 J/m² for this one", "Si₂CN₄ ends, before relaxing and in one cell of its face, in SiN, CN₂ at 0.7 Å, SiN at 1.3 Å, SiN at 2.8 Å", "RuSi ends, before relaxing and in one cell of its face, in RuSi, RuSi at 1.1 Å, RuSi at 2.4 Å", "RuSi is chiral, and the search may have laid it in either hand"], "other_endings": [], "bonding": "shortest distance across 1.83 Å (Si–N, the film's atom first); contacts within 1.17 times their covalent radii and 0.7 Å of both atoms' shortest: Si–N 3.0 per nm² at 1.83–1.94 Å, Ru–C 1.5 per nm² at 2.06 Å, Ru–N 4.5 per nm² at 2.08–2.34 Å, Ru–Si 3.0 per nm² at 2.33–2.42 Å", "structure": {"cell_A": [[4.835, 0.0, 0.0], [0.0, 13.937, 0.0], [0.0, 0.0, 56.0]], "symbols": "N Si N C N Si N N Si N C N Si N N Si N C N Si N N Si N C N Si N N Si N C N Si N N Si N C N Si N N Si N C N Si N N Si N C N Si N N Si N C N Si N N Si N C N Si N N Si N C N Si N N Si N C N Si N N Si N C N Si N N Si N C N Si N Ru Si Si Ru Ru Si Si Ru Ru Si Si Ru Ru Si Si Ru Ru Si Si Ru Ru Si Si Ru Ru Si Si Ru Ru Si Si Ru Ru Si Si Ru Ru Si Si Ru Ru Si Si Ru Ru Si Si Ru Ru Si Si Ru Ru Si Si Ru Ru Si Si Ru Ru Si Si Ru Ru Si Si Ru Ru Si Si Ru Ru Si Si Ru Ru Si Si Ru Ru Si Si Ru Ru Si Si Ru Ru Si Si Ru Ru Si Si Ru Ru Si Si Ru Ru Si Si Ru Ru Si Si Ru Ru Si Si Ru Ru Si Si Ru Ru Si Si Ru", "substrate_atoms": 98, "positions_from_the_learned_potential_A": [[4.1, 2.68, 7.58], [2.61, 2.33, 8.07], [1.89, 0.84, 8.0], [2.13, 13.57, 8.03], [4.68, 5.42, 8.06], [4.81, 3.79, 8.59], [1.66, 3.5, 8.87], [4.1, 3.74, 10.21], [2.42, 4.1, 10.33], [2.15, 5.76, 10.51], [4.62, 13.9, 10.81], [4.61, 1.13, 11.1], [0.0, 2.79, 11.44], [1.67, 3.19, 11.6], [4.1, 3.17, 12.95], [2.42, 2.82, 13.1], [2.14, 1.2, 13.49], [2.18, 0.0, 13.63], [4.56, 5.77, 13.77], [0.01, 4.15, 14.15], [1.68, 3.8, 14.31], [4.1, 3.8, 15.67], [2.42, 4.15, 15.83], [2.14, 5.77, 16.21], [4.59, 0.0, 16.35], [4.56, 1.2, 16.49], [0.01, 2.82, 16.88], [1.68, 3.17, 17.03], [4.1, 3.17, 18.39], [2.42, 2.82, 18.55], [2.14, 1.2, 18.93], [2.18, 0.0, 19.07], [4.56, 5.77, 19.22], [0.01, 4.15, 19.6], [1.68, 3.8, 19.75], [4.12, 3.77, 21.14], [2.44, 4.12, 21.27], [2.17, 5.75, 21.69], [4.59, 0.03, 21.89], [4.52, 1.19, 22.21], [0.03, 2.84, 22.41], [1.73, 3.1, 22.47], [4.14, 3.33, 23.92], [2.45, 2.99, 24.04], [2.18, 1.36, 24.64], [2.29, 0.1, 24.75], [4.28, 5.97, 25.25], [0.07, 4.18, 25.24], [1.74, 4.21, 24.97], [1.68, 9.65, 7.58], [0.19, 9.3, 8.07], [4.3, 7.8, 8.0], [4.55, 6.6, 8.03], [2.27, 12.39, 8.06], [2.4, 10.76, 8.59], [4.08, 10.46, 8.87], [1.68, 10.71, 10.21], [0.0, 11.07, 10.33], [4.56, 12.73, 10.51], [2.2, 6.93, 10.81], [2.19, 8.1, 11.1], [2.42, 9.76, 11.44], [4.09, 10.16, 11.6], [1.68, 10.14, 12.95], [0.01, 9.78, 13.1], [4.56, 8.16, 13.49], [4.59, 6.97, 13.63], [2.14, 12.74, 13.77], [2.42, 11.12, 14.15], [4.1, 10.77, 14.31], [1.68, 10.77, 15.67], [0.01, 11.12, 15.83], [4.56, 12.74, 16.21], [2.18, 6.97, 16.35], [2.14, 8.16, 16.49], [2.42, 9.78, 16.88], [4.1, 10.14, 17.03], [1.68, 10.14, 18.39], [0.01, 9.78, 18.55], [4.56, 8.16, 18.93], [4.59, 6.97, 19.07], [2.14, 12.74, 19.22], [2.42, 11.12, 19.6], [4.1, 10.77, 19.75], [1.66, 10.77, 21.1], [4.83, 11.18, 21.24], [4.59, 12.81, 21.6], [2.2, 6.95, 21.8], [2.17, 8.15, 21.95], [2.4, 9.78, 22.27], [4.06, 10.2, 22.45], [1.64, 10.18, 23.79], [4.81, 9.82, 23.94], [4.57, 8.1, 24.12], [4.4, 7.04, 24.62], [2.24, 12.9, 24.19], [2.41, 11.35, 24.85], [4.04, 10.7, 25.22], [1.43, 3.07, 48.42], [3.78, 3.85, 48.39], [1.51, 5.38, 47.67], [3.82, 1.57, 47.57], [0.05, 3.99, 46.22], [2.35, 2.98, 46.22], [4.72, 1.54, 45.34], [2.51, 5.17, 45.23], [1.36, 2.84, 43.99], [3.95, 3.84, 43.86], [1.54, 5.3, 43.04], [3.76, 1.66, 42.91], [0.11, 3.99, 41.67], [2.33, 2.98, 41.53], [4.75, 1.52, 40.71], [2.53, 5.16, 40.58], [1.34, 2.84, 39.34], [3.96, 3.85, 39.2], [1.54, 5.3, 38.38], [3.76, 1.66, 38.25], [0.11, 3.99, 37.01], [2.33, 2.98, 36.87], [4.75, 1.52, 36.05], [2.53, 5.16, 35.91], [1.34, 2.84, 34.67], [3.96, 3.85, 34.54], [1.54, 5.3, 33.71], [3.76, 1.66, 33.58], [0.11, 3.99, 32.34], [2.33, 2.98, 32.21], [4.75, 1.53, 31.4], [2.53, 5.17, 31.26], [1.36, 2.86, 30.02], [3.98, 3.86, 29.93], [1.58, 5.24, 29.05], [3.81, 1.66, 29.05], [0.05, 3.89, 27.62], [2.32, 2.99, 27.63], [0.05, 1.55, 26.89], [2.42, 5.21, 26.66], [1.43, 7.72, 48.42], [3.78, 8.49, 48.39], [1.51, 10.02, 47.67], [3.82, 6.21, 47.57], [0.05, 8.63, 46.22], [2.35, 7.63, 46.22], [4.72, 6.18, 45.34], [2.51, 9.82, 45.23], [1.36, 7.48, 43.99], [3.95, 8.49, 43.86], [1.54, 9.94, 43.04], [3.76, 6.31, 42.91], [0.11, 8.63, 41.67], [2.33, 7.62, 41.53], [4.75, 6.17, 40.71], [2.53, 9.81, 40.58], [1.34, 7.48, 39.34], [3.96, 8.49, 39.2], [1.54, 9.94, 38.38], [3.76, 6.31, 38.25], [0.11, 8.63, 37.01], [2.33, 7.62, 36.87], [4.75, 6.17, 36.05], [2.53, 9.81, 35.91], [1.34, 7.48, 34.67], [3.96, 8.49, 34.54], [1.54, 9.94, 33.71], [3.76, 6.31, 33.58], [0.11, 8.63, 32.34], [2.33, 7.62, 32.21], [4.75, 6.17, 31.4], [2.52, 9.8, 31.25], [1.35, 7.46, 30.02], [3.97, 8.49, 29.9], [1.54, 9.96, 29.07], [3.78, 6.3, 28.94], [0.1, 8.61, 27.74], [2.36, 7.64, 27.52], [0.28, 6.28, 26.99], [2.43, 10.0, 26.74], [1.43, 12.36, 48.42], [3.78, 13.14, 48.39], [1.51, 0.73, 47.67], [3.82, 10.86, 47.57], [0.05, 13.28, 46.22], [2.35, 12.27, 46.22], [4.72, 10.83, 45.34], [2.51, 0.53, 45.23], [1.36, 12.13, 43.99], [3.95, 13.14, 43.86], [1.54, 0.65, 43.04], [3.76, 10.96, 42.91], [0.11, 13.28, 41.67], [2.33, 12.27, 41.53], [4.75, 10.81, 40.71], [2.53, 0.52, 40.58], [1.34, 12.13, 39.34], [3.96, 13.14, 39.2], [1.54, 0.65, 38.38], [3.76, 10.96, 38.25], [0.11, 13.28, 37.01], [2.33, 12.27, 36.87], [4.75, 10.81, 36.05], [2.53, 0.52, 35.91], [1.34, 12.13, 34.67], [3.96, 13.14, 34.54], [1.54, 0.65, 33.71], [3.76, 10.96, 33.58], [0.11, 13.28, 32.34], [2.33, 12.27, 32.21], [4.74, 10.82, 31.38], [2.5, 0.51, 31.27], [1.35, 12.14, 30.02], [3.97, 13.15, 29.91], [1.55, 0.66, 29.03], [3.79, 10.98, 28.94], [0.06, 13.22, 27.72], [2.34, 12.4, 27.56], [0.16, 10.92, 26.77], [2.51, 0.8, 26.69]], "relaxed_positions_A": [[4.1, 2.68, 7.58], [2.61, 2.33, 8.07], [1.89, 0.84, 8.0], [2.13, 13.57, 8.03], [4.68, 5.42, 8.06], [4.81, 3.79, 8.59], [1.66, 3.5, 8.87], [4.1, 3.74, 10.21], [2.42, 4.1, 10.33], [2.15, 5.76, 10.51], [4.62, 13.9, 10.81], [4.61, 1.13, 11.1], [0.0, 2.79, 11.44], [1.67, 3.19, 11.6], [4.1, 3.17, 12.95], [2.42, 2.82, 13.1], [2.14, 1.2, 13.49], [2.18, 0.0, 13.63], [4.56, 5.77, 13.77], [0.01, 4.15, 14.15], [1.68, 3.8, 14.31], [4.1, 3.8, 15.67], [2.42, 4.15, 15.83], [2.14, 5.77, 16.21], [4.59, 0.0, 16.35], [4.56, 1.2, 16.49], [0.01, 2.82, 16.88], [1.68, 3.17, 17.03], [4.1, 3.17, 18.39], [2.42, 2.82, 18.55], [2.14, 1.2, 18.93], [2.18, 0.0, 19.07], [4.56, 5.77, 19.22], [0.01, 4.15, 19.6], [1.68, 3.8, 19.75], [4.11, 3.79, 21.14], [2.43, 4.13, 21.28], [2.16, 5.77, 21.68], [4.57, 0.06, 21.87], [4.49, 1.21, 22.2], [0.01, 2.86, 22.42], [1.71, 3.12, 22.48], [4.11, 3.32, 23.92], [2.43, 2.96, 24.06], [2.19, 1.33, 24.63], [2.3, 0.07, 24.76], [4.38, 5.98, 25.17], [0.03, 4.16, 25.25], [1.71, 4.17, 25.0], [1.68, 9.65, 7.58], [0.19, 9.3, 8.07], [4.3, 7.8, 8.0], [4.55, 6.6, 8.03], [2.27, 12.39, 8.06], [2.4, 10.76, 8.59], [4.08, 10.46, 8.87], [1.68, 10.71, 10.21], [0.0, 11.07, 10.33], [4.56, 12.73, 10.51], [2.2, 6.93, 10.81], [2.19, 8.1, 11.1], [2.42, 9.76, 11.44], [4.09, 10.16, 11.6], [1.68, 10.14, 12.95], [0.01, 9.78, 13.1], [4.56, 8.16, 13.49], [4.59, 6.97, 13.63], [2.14, 12.74, 13.77], [2.42, 11.12, 14.15], [4.1, 10.77, 14.31], [1.68, 10.77, 15.67], [0.01, 11.12, 15.83], [4.56, 12.74, 16.21], [2.18, 6.97, 16.35], [2.14, 8.16, 16.49], [2.42, 9.78, 16.88], [4.1, 10.14, 17.03], [1.68, 10.14, 18.39], [0.01, 9.78, 18.55], [4.56, 8.16, 18.93], [4.59, 6.97, 19.07], [2.14, 12.74, 19.22], [2.42, 11.12, 19.6], [4.1, 10.77, 19.75], [1.66, 10.78, 21.1], [4.84, 11.21, 21.24], [4.59, 12.84, 21.52], [2.21, 6.96, 21.78], [2.21, 8.17, 21.89], [2.42, 9.8, 22.27], [4.07, 10.25, 22.47], [1.67, 10.15, 23.8], [4.84, 9.82, 23.93], [4.53, 8.12, 24.04], [4.46, 7.04, 24.52], [2.28, 12.88, 24.14], [2.46, 11.35, 24.83], [4.07, 10.69, 25.23], [1.38, 3.04, 48.46], [3.73, 3.81, 48.42], [1.47, 5.34, 47.7], [3.77, 1.53, 47.6], [-0.0, 3.95, 46.26], [2.3, 2.95, 46.25], [4.67, 1.5, 45.38], [2.46, 5.14, 45.27], [1.31, 2.8, 44.03], [3.9, 3.81, 43.89], [1.5, 5.26, 43.07], [3.71, 1.63, 42.94], [0.06, 3.95, 41.7], [2.28, 2.94, 41.57], [4.7, 1.49, 40.74], [2.48, 5.13, 40.61], [1.3, 2.8, 39.37], [3.91, 3.81, 39.24], [1.5, 5.26, 38.41], [3.71, 1.63, 38.28], [0.06, 3.95, 37.04], [2.28, 2.94, 36.9], [4.7, 1.49, 36.08], [2.48, 5.13, 35.95], [1.3, 2.8, 34.7], [3.91, 3.81, 34.57], [1.5, 5.26, 33.75], [3.71, 1.63, 33.62], [0.06, 3.95, 32.38], [2.28, 2.94, 32.24], [4.7, 1.48, 31.41], [2.48, 5.13, 31.3], [1.32, 2.83, 30.06], [3.92, 3.83, 29.93], [1.51, 5.21, 29.07], [3.75, 1.63, 29.08], [-0.01, 3.82, 27.65], [2.27, 2.93, 27.67], [0.03, 1.47, 26.92], [2.34, 5.12, 26.75], [1.38, 7.68, 48.46], [3.73, 8.46, 48.42], [1.47, 9.99, 47.7], [3.77, 6.18, 47.6], [-0.0, 8.6, 46.26], [2.3, 7.59, 46.25], [4.67, 6.15, 45.38], [2.46, 9.78, 45.27], [1.31, 7.45, 44.03], [3.9, 8.46, 43.89], [1.5, 9.91, 43.07], [3.71, 6.28, 42.94], [0.06, 8.6, 41.7], [2.28, 7.59, 41.57], [4.7, 6.13, 40.74], [2.48, 9.78, 40.61], [1.3, 7.45, 39.37], [3.91, 8.46, 39.24], [1.5, 9.91, 38.41], [3.71, 6.28, 38.28], [0.06, 8.6, 37.04], [2.28, 7.59, 36.9], [4.7, 6.13, 36.08], [2.48, 9.78, 35.95], [1.3, 7.45, 34.7], [3.91, 8.46, 34.57], [1.5, 9.91, 33.75], [3.71, 6.28, 33.62], [0.06, 8.6, 32.38], [2.28, 7.59, 32.24], [4.71, 6.13, 31.41], [2.48, 9.76, 31.29], [1.32, 7.43, 30.05], [3.92, 8.46, 29.91], [1.48, 9.93, 29.1], [3.75, 6.27, 28.98], [0.1, 8.57, 27.75], [2.29, 7.54, 27.51], [0.2, 6.21, 26.97], [2.39, 9.93, 26.67], [1.38, 12.33, 48.46], [3.73, 13.11, 48.42], [1.47, 0.7, 47.7], [3.77, 10.83, 47.6], [-0.0, 13.24, 46.26], [2.3, 12.24, 46.25], [4.67, 10.8, 45.38], [2.46, 0.49, 45.27], [1.31, 12.09, 44.03], [3.9, 13.1, 43.89], [1.5, 0.62, 43.07], [3.71, 10.92, 42.94], [0.06, 13.24, 41.7], [2.28, 12.23, 41.57], [4.7, 10.78, 40.74], [2.48, 0.48, 40.61], [1.3, 12.09, 39.37], [3.91, 13.11, 39.24], [1.5, 0.62, 38.41], [3.71, 10.92, 38.28], [0.06, 13.24, 37.04], [2.28, 12.23, 36.9], [4.7, 10.78, 36.08], [2.48, 0.48, 35.95], [1.3, 12.09, 34.7], [3.91, 13.11, 34.57], [1.5, 0.62, 33.75], [3.71, 10.92, 33.62], [0.06, 13.24, 32.38], [2.28, 12.23, 32.24], [4.69, 10.77, 31.4], [2.46, 0.47, 31.3], [1.3, 12.1, 30.06], [3.92, 13.1, 29.92], [1.48, 0.63, 29.05], [3.72, 10.9, 28.96], [0.01, 13.15, 27.74], [2.29, 12.31, 27.55], [0.13, 10.88, 26.81], [2.5, 0.71, 26.71]], "largest_force_eV_per_A": 0.202}, "notes_on_the_results": {"warnings": ["Alone, the slab of RuSi has states deep in its gap, as a face that isn't fully reconstructed does. Its bare levels, the dipole and the work may therefore be far from a real surface's, and so may the line-up where the crystals hardly bond.", "The joined cell has next to no gap in r²SCAN, so the offsets depend on how the states there are filled."]}, "run_times": ["structure search with the learned potential PET-MAD and D3 (218 atoms): 551 s on 16 vCPUs (AMD EPYC).", "r²SCAN+rVV10 potentials and edges of a bulk crystal in our DFT code, 2 runs (8 to 14 atoms): 5 to 6 s each on 16 vCPUs (AMD EPYC).", "HSE06 band edges of a bulk crystal in our DFT code, 2 runs (8 to 14 atoms): 9 to 16 s each on 16 vCPUs (AMD EPYC).", "r²SCAN+rVV10 relaxation of a slab in our DFT code, 3 runs (98 to 218 atoms): 54 to 1,256 s each on 16 vCPUs (AMD EPYC, Intel Xeon).", "r²SCAN+rVV10 single point of a slab in our DFT code, 3 runs (98 to 218 atoms): 59 to 485 s each on 16 vCPUs (AMD EPYC, Intel Xeon)."]}